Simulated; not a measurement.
{"formula": "Hf3TiIr12", "space_group": "P4/mmm", "property": "orbital make-up of the electronic states", "method": {"name": "r²SCAN, with Löwdin's projections of the states", "program": "our DFT code", "known_error": "In our tests on 61 crystals, our DFT code and VASP agreed within 0.05 eV on a centre and 1 point on a share nine times in ten, but another choice of orbitals often changes a share by 10 to 60% of itself, and typically moves a centre by 0.1 eV, or by 0.3 for an early metal's d and 0.7 for a metal's p."}, "notes": ["Our DFT code projects the states on free atoms' orbitals, made orthogonal by Löwdin's method, and our own script averages over energy, so counts and shares are approximate.", "A shell's centre is the mean energy of the middle 80% of its filled states, over all its element's atoms, and its marks are the means around their 10% and 90% points. Its count includes its share of the bonds, so a formally empty shell has one too.", "Energies are from the Fermi level, and states are counted down to −12 eV, or −17 for Hf 5d and Ti 3d. A shell may have gaps between its marks, so its centre is a mean and needn't be a level. Weight in a distant band can pull a mark far out, and the centre too.", "Densities of states are of both spins, and are converged to about 5%, except beside narrow peaks and in dips. Those at the Fermi level are averaged over about 0.1 eV, so beside a steep edge they take in its tail.", "The rest of the states lies in shells that aren't named, such as most elements' outer s, or in no orbital, as between the atoms. Most metals' empty p shells aren't projected on, so their neighbours' counts and shares take in part of that weight.", "These states are calculated without spin–orbit coupling, which would split Hf 5d and Ir 5d."], "values": {"filled_shells": {"Hf 5d": {"electrons_per_atom": 3.1, "centre_eV": -3.33, "lower_mark_eV": -6.1, "upper_mark_eV": -0.7}, "Ti 3d": {"electrons_per_atom": 2.8, "centre_eV": -2.52, "lower_mark_eV": -5.6, "upper_mark_eV": -0.4}, "Ir 5d": {"electrons_per_atom": 7.9, "centre_eV": -3.11, "lower_mark_eV": -5.6, "upper_mark_eV": -0.8}}, "states_at_the_fermi_level_per_eV_per_atom": 0.67, "mean_states_per_eV_per_atom_in_ranges_from_the_fermi_level": {"−1.5 to 0 eV": 1.1, "−0.3 to 0 eV": 0.86, "0 to 0.3 eV": 0.54, "0 to 1.5 eV": 0.42}, "shares_at_the_fermi_level_percent": {"Ir 5d": 75, "Hf 5d": 7, "Ti 3d": 4, "the rest": 14}, "states_at_the_fermi_level_per_eV_per_atom_of_its_element": {"Hf 5d": 0.26, "Ti 3d": 0.41, "Ir 5d": 0.67}}, "structure": {"cell": {"a": 3.921, "c": 15.672}, "sites": [["Hf", "1a", 0, 0, 0], ["Hf", "2g", 0, 0, 0.2525], ["Ti", "1b", 0, 0, 0.5], ["Ir", "1c", 0.5, 0.5, 0], ["Ir", "1d", 0.5, 0.5, 0.5], ["Ir", "2h", 0.5, 0.5, 0.2527], ["Ir", "4i", 0, 0.5, 0.1265], ["Ir", "4i", 0, 0.5, 0.3803]], "relaxed_in": "r²SCAN", "starting_structure": "a guess, made by putting other elements into another crystal's structure, and relaxing or resizing it with learned potentials"}, "ground_state": {"method": "r²SCAN", "program": "our DFT code", "energy_above_hull_meV_per_atom": 3, "magnetic_order": "none"}, "notes_on_the_results": {"notes": ["Within 1.5 eV of the Fermi level the density of states, per eV and atom and averaged over about 0.1 eV, is highest (1.49) at −1.10 eV. Within 1.5 eV of the Fermi level it is lowest (0.30) at +0.60 eV."]}, "run_times": {"this_property": ["Our DFT code, r²SCAN single point with density of states (16 atoms, 243 k-points, 1,445-point k-mesh for the density of states): 91 s on 16 vCPUs (Intel Xeon)."]}}